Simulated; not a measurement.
{"series": "Adsorption of Ta(NMe2)5 on hydroxylated (0001) faces of semiconductors", "what_changes": "the compound", "about": "These values are gathered from the members' own records, and the series may have further members that aren't given here. A pair of members is compared in the methods that have both. The methods disagree on it if two put it in opposite orders, each by more than any stated margin, and it's otherwise too close to tell if one is within that margin. Signs are counted likewise. A percentage is null where the mean size is within the margin. Agreement between methods doesn't show that they're right.", "quantities": [{"quantity": "adsorption energy, in eV", "methods_and_checks": ["Plane-wave PAW DFT, with one adsorbate in a periodic slab's cell. A learned potential proposed the poses, r²SCAN+rVV10 relaxed the best, and the other functionals took its lowest structure, which they relaxed again on metals and left as it was elsewhere, so another form may be lower in them. Each value is for the lowest structure found in which the adsorbate stays whole, counted from the clean slab and the free adsorbate, and is negative for binding. A member that reacted in every start, or in effect in its lowest structure, is missing. Reactions weren't searched for and no barrier was calculated, so a member with no remark on a lower product may be only metastable too. Members can also differ in their cell, as each one's coverage shows, and unlike surfaces in their slab's thickness and in how fully they're ended."], "members": [{"member": "4H-SiC(0001), with one OH on each top Si atom", "note": "1.0 per nm²; no bond to the surface; without the slab its periodic images attract it by 0.08 eV in r²SCAN+rVV10; its class is unchecked against measurements", "r²SCAN+rVV10": -0.81, "rev-vdW-DF2": -0.68, "RPBE-D3": -0.76, "HSE06-D3": -0.84, "ωB97M-V": -0.92}, {"member": "GaN(0001), with OH on three in four of the top Ga atoms and H₂O on the rest", "note": "1.0 per nm²; no bond to the surface; counted from a metastable form of the clean slab; its class is unchecked against measurements", "r²SCAN+rVV10": -0.83, "rev-vdW-DF2": -0.65, "RPBE-D3": -0.73, "HSE06-D3": -0.83, "ωB97M-V": -0.89}, {"member": "hydroxylated wurtzite ZnO(0001), with 5.6 bridging OH per nm²", "note": "0.9 per nm²; Ta bonded to the surface's O at 2.05 Å, with 6 Zn–O bonds of the slab opened; its class is unchecked against measurements", "r²SCAN+rVV10": -2.24, "rev-vdW-DF2": -1.71, "RPBE-D3": -2.26, "HSE06-D3": -2.29, "ωB97M-V": -2.24}], "agreement": {"margin": 0.05, "all methods": {"on_each_member's_sign": {"agree": 3, "disagree": 0}, "on_each_pair's_order": {"agree": 2, "disagree": 0, "too_close_to_tell": 1}}, "rev-vdW-DF2 against r²SCAN+rVV10": {"on_each_member's_sign": {"agree": 3, "disagree": 0}, "on_each_pair's_order": {"agree": 2, "disagree": 0, "too_close_to_tell": 1}, "mean_difference": 0.28, "mean_absolute_difference_as_percent_of_the_mean_size": 21.6, "mean_absolute_difference_in_changes_between_members_as_percent_of_their_mean_size": 28.0}, "RPBE-D3 against r²SCAN+rVV10": {"on_each_member's_sign": {"agree": 3, "disagree": 0}, "on_each_pair's_order": {"agree": 2, "disagree": 0, "too_close_to_tell": 1}, "mean_difference": 0.0433, "mean_absolute_difference_as_percent_of_the_mean_size": 4.4, "mean_absolute_difference_in_changes_between_members_as_percent_of_their_mean_size": 8.4}, "HSE06-D3 against r²SCAN+rVV10": {"on_each_member's_sign": {"agree": 3, "disagree": 0}, "on_each_pair's_order": {"agree": 2, "disagree": 0, "too_close_to_tell": 1}, "mean_difference": -0.0267, "mean_absolute_difference_as_percent_of_the_mean_size": 2.1, "mean_absolute_difference_in_changes_between_members_as_percent_of_their_mean_size": 3.5}, "ωB97M-V against r²SCAN+rVV10": {"on_each_member's_sign": {"agree": 3, "disagree": 0}, "on_each_pair's_order": {"agree": 2, "disagree": 0, "too_close_to_tell": 1}, "mean_difference": -0.0567, "mean_absolute_difference_as_percent_of_the_mean_size": 4.4, "mean_absolute_difference_in_changes_between_members_as_percent_of_their_mean_size": 7.7}}}]}